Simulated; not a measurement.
{"material": "Fm-3m SrS(100) on P-3m1 Ba₃MgNb₂O₉(01-11)", "family": "junctions of semiconductors and insulators", "design": {"substrate": "Ba3MgNb2O9", "film": "SrS", "fit": 1}, "method": "One abrupt interface between two stoichiometric slabs in vacuum, at 0 K, with the film strained to the substrate. Indices are on the axes of each space group's standard setting. Each crystal was relaxed beforehand in r²SCAN+rVV10 in VASP. The learned potential PET-MAD ranked its faces and endings, and with D3 chose the arrangement, and but for magnetic metals and some other magnets set the film's thinning and inner displacements and each slab's far face, which DFT holds as they are. r²SCAN+rVV10 in our DFT code (PAW, 480 eV, dipole correction) relaxed up to 6 Å on each side of the interface, and the same atoms of each slab alone, for up to three pairs of endings. The values are those of the pair with the highest work of separation less the cost of its two cuts, which is the potential's less what the bare slabs gain in DFT. Band edges are those of the unstrained bulk crystals in HSE06, plus any spin–orbit shift from r²SCAN in VASP, lined up by the atoms' potentials in each slab's middle, and followed to the interface along any field there.", "check_against_measurements": {"summary": "The valence offsets were compared with published measurements on 103 pairs, whatever face was measured, and the conduction offsets on 40, many of them derived from measured gaps. They were 0.91 and 0.93 eV off (root mean square). Half of the valence offsets were within 0.38 eV, but 19 missed by over 1 eV, and the worst by 3.9 eV. Sorted afterwards, those with a face that is said to be made neutral by a partly filled plane, or with a warning of a field, did no better than predicting no change, and those with a gap of over 6 eV were about 1.2 eV off. The work and the dipole are unchecked. About a fifth of the library was added after this comparison: most of its magnets, ordered alloys and semimetals, every crystal of over 24 atoms, and those with Pr, Nd or a noble gas.", "properties": {"valence offset": {"bar": "missed, with a mean error in a change of 0.92 eV, against a bar of 0.35 and 1.76 for predicting no change", "least_change_taken_as_resolved": "0.95 eV"}, "conduction offset": {"bar": "missed, with a mean error in a change of 0.70 eV, against a bar of 0.35 and 1.42 for predicting no change", "least_change_taken_as_resolved": "0.95 eV"}}}, "known_limit": "Our DFT code often warns that a k-mesh, which is shifted off Γ, lacks the crystal's symmetry. For 107 bulk crystals with that warning, the HSE06 gaps were within 0.1 eV of VASP's. Its effect on the slabs is untested.", "warnings": ["Nothing tests how far the two crystals would react in time, or whether this interface could be grown. Other faces, endings or oxygen contents can give very different values."], "substrate": {"formula": "Ba3MgNb2O9", "space_group": "P-3m1", "lattice_lengths_A": [5.762, 5.762, 7.072], "face": "(01-11)", "cells_in_the_ending": 1, "outer_planes_before_relaxing": "MgNb₂O₆, Ba₃O₃ at 2.1 Å", "on_the_relaxed_bare_face": "each element's outermost atom lies at a depth of 0.0 Å for O, 0.0 Å for Mg, 0.1 Å for Nb and 1.9 Å for Ba", "hse06_gap_eV": 4.26, "r2scan_rvv10_gap_without_spin_orbit_coupling_eV": 3.29, "spin_orbit_coupling_included": true, "bare_ionisation_energy_eV": 7.3, "bare_electron_affinity_eV": 3.04}, "film": {"formula": "SrS", "space_group": "Fm-3m", "lattice_lengths_A": [6.025, 6.025, 6.025], "face": "(100)", "cells_in_the_ending": 1, "outer_planes_before_relaxing": "SrS, SrS at 3.0 Å", "on_the_relaxed_bare_face": "each element's outermost atom lies at a depth of 0.0 Å for S and 0.0 Å for Sr", "note": "The lattice lengths are the unstrained crystal's, and the bare levels the strained film's.", "hse06_gap_eV": 3.42, "r2scan_rvv10_gap_without_spin_orbit_coupling_eV": 2.86, "spin_orbit_coupling_included": true, "bare_ionisation_energy_eV": 4.88, "bare_electron_affinity_eV": 1.46}, "fit": "3 cells of SrS(100) on 1 of Ba₃MgNb₂O₉(01-11), with [001] along [2-1-10], in 49.9 Å² and 111 atoms; the film is strained by −4.2% and −4.4% in the plane and +1.4% along its normal", "values": {"valence_offset_eV": 2.39, "conduction_offset_eV": 1.55, "work_of_separation_J_per_m2": 1.82, "shortest_distance_across_A": 2.49, "interface_dipole_eV": -0.03, "alignment": "staggered (type II), with the lower conduction edge in Ba₃MgNb₂O₉ and the higher valence edge in SrS"}, "standard_errors": {}, "definitions": {"valence_offset_eV": "The film's valence edge less the substrate's.", "conduction_offset_eV": "The film's conduction edge less the substrate's.", "work_of_separation_J_per_m2": "The energy to part the interface into two relaxed slabs, with the film still strained.", "shortest_distance_across_A": "The shortest distance between an atom of the substrate and one of the film.", "interface_dipole_eV": "How far joining raises the film's levels against the substrate's, from where a common vacuum level puts them."}, "search": ["the learned potential PET-MAD, with D3's dispersion, relaxed 32 placings of 2 pairs of endings, and has a work of separation of 1.82 J/m² for this one", "Ba₃MgNb₂O₉ ends, before relaxing and in one cell of its face, in MgNb₂O₆, Ba₃O₃ at 2.1 Å", "SrS ends, before relaxing and in one cell of its face, in SrS, SrS at 3.0 Å"], "other_endings": ["in the same DFT with Ba₃MgNb₂O₉ ending in Ba₃O₃, MgNb₂O₆ at 2.1 Å, which ranks 0.74 J/m² behind: valence offset +1.51 eV, conduction offset +0.66 eV, dipole +1.60 eV and work of separation 1.08 J/m², with a bare ionisation energy of 4.79 eV for Ba₃MgNb₂O₉ and Sr–O nearest across (its joined cell's furthest atom, of Ba, moved 0.18 Å)"], "bonding": "shortest distance across 2.49 Å (S–Nb, the film's atom first); contacts within 1.17 times their covalent radii and 0.7 Å of both atoms' shortest: S–Nb 4.0 per nm² at 2.49–2.55 Å, S–Mg 2.0 per nm² at 2.52 Å, Sr–O 24.1 per nm² at 2.85–2.99 Å", "structure": {"cell_A": [[5.762, 0.0, 0.0], [2.881, 8.655, 0.0], [0.0, 0.0, 50.4]], "symbols": "O Ba Ba Ba O O Nb O O Mg O O O O Nb O Ba Ba O Ba O Nb O O Mg O O O O Nb O Ba Ba O Ba O Nb O O Mg O O O O Nb O Ba Ba O Ba O Nb O O Mg O O O O Nb O Ba Ba O Ba O Nb O O Mg O O O O Nb Sr S Sr S Sr S Sr S Sr S Sr S Sr S Sr S Sr S Sr S Sr S Sr S Sr S Sr S Sr S Sr S Sr S Sr S", "substrate_atoms": 75, "positions_from_the_learned_potential_A": [[5.76, 8.63, 7.17], [2.89, 8.61, 7.38], [5.77, 5.96, 7.34], [2.89, 2.68, 7.35], [2.88, 5.72, 7.32], [5.76, 2.83, 7.31], [5.76, 2.82, 9.23], [7.24, 7.13, 9.29], [4.29, 7.13, 9.29], [5.76, 8.63, 9.27], [7.19, 4.29, 9.29], [4.33, 4.28, 9.29], [1.4, 1.47, 9.3], [4.37, 1.47, 9.3], [2.88, 5.79, 9.29], [2.88, 5.7, 11.27], [5.76, 5.74, 11.36], [2.88, 2.87, 11.37], [5.76, 2.85, 11.35], [2.88, 8.61, 11.35], [5.76, 8.64, 11.42], [5.76, 8.55, 13.33], [4.36, 4.24, 13.38], [7.16, 4.24, 13.38], [2.88, 5.74, 13.39], [4.32, 1.41, 13.39], [1.44, 1.41, 13.39], [7.16, 7.24, 13.4], [4.36, 7.24, 13.4], [5.76, 2.93, 13.44], [5.76, 2.85, 15.36], [2.88, 2.86, 15.42], [2.88, 8.63, 15.42], [5.76, 8.63, 15.42], [5.76, 5.75, 15.42], [2.88, 5.76, 15.49], [2.88, 5.68, 17.41], [1.48, 1.37, 17.45], [4.28, 1.37, 17.45], [5.76, 2.86, 17.46], [4.32, 7.19, 17.46], [7.2, 7.19, 17.46], [4.28, 4.36, 17.47], [1.48, 4.36, 17.47], [2.88, 0.05, 17.51], [5.76, 8.62, 19.44], [5.76, 5.75, 19.5], [2.88, 8.64, 19.5], [2.88, 5.75, 19.5], [2.88, 2.87, 19.5], [5.76, 2.88, 19.57], [5.76, 2.81, 21.47], [7.24, 7.14, 21.54], [4.28, 7.14, 21.54], [5.76, 8.65, 21.54], [7.19, 4.31, 21.55], [4.32, 4.31, 21.55], [1.4, 1.49, 21.56], [4.36, 1.49, 21.56], [2.88, 5.83, 21.59], [2.88, 5.73, 23.52], [2.88, 2.88, 23.59], [5.76, 5.77, 23.59], [5.76, 2.87, 23.61], [2.88, 8.64, 23.59], [2.88, 0.02, 23.65], [5.76, 8.58, 25.57], [4.36, 4.24, 25.62], [7.15, 4.25, 25.63], [2.88, 5.76, 25.63], [4.33, 1.44, 25.64], [1.43, 1.44, 25.64], [7.16, 7.27, 25.64], [4.36, 7.27, 25.63], [5.76, 2.95, 25.62], [5.76, 2.88, 43.18], [2.88, 8.65, 43.23], [2.88, 2.88, 40.19], [5.76, 2.88, 40.17], [5.76, 2.88, 37.13], [2.87, 2.88, 37.13], [2.87, 2.88, 34.08], [5.76, 2.88, 34.08], [5.76, 2.87, 31.06], [2.88, 2.87, 31.02], [2.88, 2.92, 27.66], [5.76, 2.85, 28.13], [2.88, 5.76, 43.18], [2.88, 2.88, 43.23], [5.76, 5.77, 40.19], [2.88, 5.77, 40.17], [2.87, 5.76, 37.13], [5.76, 5.76, 37.13], [5.76, 5.76, 34.08], [2.87, 5.76, 34.08], [2.88, 5.76, 31.04], [5.76, 5.76, 31.01], [5.77, 5.78, 27.74], [2.89, 5.75, 28.16], [5.76, 8.65, 43.18], [5.76, 5.77, 43.23], [8.64, 8.65, 40.19], [5.76, 8.65, 40.17], [5.76, 8.65, 37.13], [8.64, 8.65, 37.13], [8.64, 8.65, 34.08], [5.76, 8.65, 34.08], [5.76, 8.65, 31.06], [8.64, 8.65, 31.03], [2.88, 8.6, 27.63], [2.88, 0.04, 28.14]], "relaxed_positions_A": [[5.76, 8.63, 7.17], [2.89, 8.61, 7.38], [5.77, 5.96, 7.34], [2.89, 2.68, 7.35], [2.88, 5.72, 7.32], [5.76, 2.83, 7.31], [5.76, 2.82, 9.23], [7.24, 7.13, 9.29], [4.29, 7.13, 9.29], [5.76, 8.63, 9.27], [7.19, 4.29, 9.29], [4.33, 4.28, 9.29], [1.4, 1.47, 9.3], [4.37, 1.47, 9.3], [2.88, 5.79, 9.29], [2.88, 5.7, 11.27], [5.76, 5.74, 11.36], [2.88, 2.87, 11.37], [5.76, 2.85, 11.35], [2.88, 8.61, 11.35], [5.76, 8.64, 11.42], [5.76, 8.55, 13.33], [4.36, 4.24, 13.38], [7.16, 4.24, 13.38], [2.88, 5.74, 13.39], [4.32, 1.41, 13.39], [1.44, 1.41, 13.39], [7.16, 7.24, 13.4], [4.36, 7.24, 13.4], [5.76, 2.93, 13.44], [5.76, 2.85, 15.36], [2.88, 2.86, 15.42], [2.88, 8.63, 15.42], [5.76, 8.63, 15.42], [5.76, 5.75, 15.42], [2.88, 5.76, 15.49], [2.88, 5.68, 17.41], [1.48, 1.37, 17.45], [4.28, 1.37, 17.45], [5.76, 2.86, 17.46], [4.32, 7.19, 17.46], [7.2, 7.19, 17.46], [4.28, 4.36, 17.47], [1.48, 4.36, 17.47], [2.88, 0.05, 17.51], [5.76, 8.62, 19.44], [5.76, 5.75, 19.5], [2.88, 8.64, 19.5], [2.88, 5.75, 19.5], [2.88, 2.87, 19.5], [5.76, 2.88, 19.57], [5.76, 2.8, 21.48], [7.24, 7.14, 21.54], [4.28, 7.14, 21.54], [5.76, 8.65, 21.55], [7.2, 4.31, 21.54], [4.32, 4.31, 21.54], [1.4, 1.49, 21.55], [4.36, 1.49, 21.55], [2.88, 5.83, 21.6], [2.88, 5.74, 23.52], [2.88, 2.87, 23.59], [5.76, 5.77, 23.6], [5.76, 2.87, 23.59], [2.88, 8.64, 23.6], [2.88, 0.03, 23.65], [5.76, 8.58, 25.57], [4.37, 4.25, 25.61], [7.15, 4.25, 25.61], [2.88, 5.76, 25.62], [4.33, 1.44, 25.63], [1.43, 1.44, 25.63], [7.16, 7.27, 25.62], [4.36, 7.27, 25.62], [5.76, 2.94, 25.63], [5.76, 2.88, 43.17], [2.88, 8.65, 43.21], [2.88, 2.88, 40.18], [5.76, 2.89, 40.16], [5.76, 2.88, 37.12], [2.88, 2.88, 37.12], [2.88, 2.88, 34.06], [5.76, 2.88, 34.06], [5.76, 2.88, 31.07], [2.88, 2.88, 30.96], [2.88, 2.92, 27.68], [5.76, 2.85, 28.12], [2.88, 5.77, 43.17], [2.88, 2.88, 43.21], [5.76, 5.77, 40.18], [2.88, 5.77, 40.16], [2.88, 5.77, 37.12], [5.76, 5.77, 37.12], [5.76, 5.77, 34.06], [2.88, 5.77, 34.06], [2.88, 5.77, 31.04], [5.76, 5.77, 30.96], [5.76, 5.78, 27.77], [2.88, 5.76, 28.14], [5.76, 8.65, 43.17], [5.77, 5.77, 43.21], [8.64, 8.65, 40.18], [5.76, 8.66, 40.16], [5.76, 8.65, 37.12], [8.64, 8.65, 37.12], [8.64, 8.65, 34.06], [5.76, 8.65, 34.06], [5.76, 8.65, 31.06], [8.64, 8.66, 30.97], [2.88, 8.6, 27.67], [2.88, 0.04, 28.12]], "largest_force_eV_per_A": 0.026}, "notes_on_the_results": {"warnings": ["In the slab of SrS, the elements' potentials have shifted from the bulk's by amounts that differ by 0.32 eV, and their mean places its edges."]}, "run_times": ["structure search with the learned potential PET-MAD and D3 (111 atoms): 230 s on 16 vCPUs (AMD EPYC).", "r²SCAN+rVV10 potentials and edges of a bulk crystal in our DFT code, 2 runs (2 to 15 atoms): 4 to 8 s each on 16 vCPUs (AMD EPYC).", "HSE06 band edges of a bulk crystal in our DFT code, 2 runs (2 to 15 atoms): 4 to 10 s each on 16 vCPUs (AMD EPYC).", "r²SCAN+rVV10 relaxation of a slab in our DFT code, 5 runs (36 to 111 atoms): 27 to 245 s each on 16 vCPUs (AMD EPYC, Intel Xeon).", "r²SCAN+rVV10 single point of a slab in our DFT code, 5 runs (36 to 111 atoms): 30 to 200 s each on 16 vCPUs (Intel Xeon)."]}